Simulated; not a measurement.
{"formula": "MnPd3Pt2", "space_group": "Cmmm", "property": "plasma frequency and Fermi velocity", "method": {"name": "r²SCAN", "program": "The DFT code and BoltzTraP2 26.3.1", "known_error": "In our tests on 28 metals, its plasma frequencies missed the measured ones by 13% in the median and were mostly too high, most of all in the magnets Fe and FeSn, at 1.7 and 2.6 times the measured."}, "notes": ["BoltzTraP2 interpolated the bands from 3570 irreducible k-points. The sums over the Fermi surface are at 300 K, without spin–orbit coupling. The plasma frequency is Drude's, unscreened. All electrons are taken to have one mean free path λ, which isn't calculated. Correlations that make electrons heavier are left out.", "These are the figures of the magnetic order that is given, and can change much with that order.", "The remaining notes are on the crystal's structure and ground state.", "r²SCAN can give a metal moments that are too large, or that the real one lacks, and can choose the wrong order."], "structure": {"cell": {"a": 3.877, "b": 11.767, "c": 3.924}, "sites": [["Mn", "2a", 0, 0, 0], ["Pd", "2c", 0.5, 0, 0.5], ["Pd", "4i", 0, 0.3365, 0], ["Pt", "4j", 0, 0.1659, 0.5]], "relaxed_in": "r²SCAN", "starting_structure": "a guess, made by putting other elements into another crystal's structure, and relaxing or resizing it with learned potentials"}, "values": {"plasma_frequency_eV": 4.46, "rms_fermi_velocity_1e5_m_per_s": 3.56, "resistivity_times_mean_free_path_1e-16_ohm_m2": 10.5, "lowest_plasma_frequency_eV": 3.4, "highest_plasma_frequency_eV": 4.93, "resistivity_times_mean_free_path_along_best_axis_1e-16_ohm_m2": 8.99, "resistivity_times_mean_free_path_along_worst_axis_1e-16_ohm_m2": 14.8}, "ground_state": {"method": "r²SCAN", "program": "dft", "energy_above_hull_meV_per_atom": 8, "magnetic_order": "antiferromagnetic"}, "notes_on_the_results": {"notes": ["The plasma frequency is 4.93 eV along a, 4.89 along c and 3.40 along b, with a root mean square of 4.46. On their own k-mesh, these sums have 0.90 states per eV and atom at the Fermi level.", "The resistivity times λ is 8.99 × 10⁻¹⁶ Ω m² along a, 9.34 along c and 14.8 along b, with a harmonic mean of 10.5."]}, "run_times": {"this_property": ["r²SCAN single point with band energies, 22 runs (12 atoms, 486 k-points, spin-polarised): from 28 s (bands at 90 k-points) to 67 s (bands at 320 k-points) on 16 vCPUs (AMD EPYC), summing to 17 min.", "BoltzTraP2, band interpolation and Boltzmann transport, 4 runs (12 atoms, 24 bands): from 8 s (219 irreducible k-points) to 18 s (1,356 irreducible k-points) on 4 vCPUs (AMD EPYC), summing to 45 s.", "BoltzTraP2, band interpolation and Boltzmann transport (12 atoms, 24 bands, 3,570 irreducible k-points): 53 s on 32 vCPUs (AMD EPYC).", "Together these used 5.1 vCPU-hours."]}}